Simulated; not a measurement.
{"reaction": "Si(CH3)3(N(CH3)2) + SiF2 → CH3N(CH3)Si(CH3)2SiF2CH3", "what": "Insertion in the gas: SiF2 inserts into the Si–CH3 bond.", "about": "One reaction of two uncharged molecules in the gas. The first is a precursor for atomic layer or chemical vapour deposition, a fragment of one or the product of its earlier exchanges, and the other a co-reactant, etchant, by-product or radical that it may meet. Such reactions run where doses overlap, and are only analogues of those on a surface. The reaction was listed by rule, so the same pair may react faster in another way, and its molecules may never have been made. Each is taken as a monomer, though some, such as BH3 and many of Al's, dimerise. Formulas show which atoms are joined, and no multiple bonds.", "method": {"program": "PySCF 2.15.1, in Gaussian basis sets with density fitting. Elements beyond Kr have scalar-relativistic core potentials, and lighter ones no relativity.", "search": "The learned potential OrbMol-v2 searched each molecule's shapes, conformers and spins. It sought the path from random guesses with the bonds half made, and by drawing the free molecules together, and followed each saddle down on both sides. Isomers of one complex are taken to interconvert freely.", "structures": "The lowest few forms of each molecule and the lowest path's saddles were relaxed in ωB97X-D3(BJ), in def2-TZVP with def2-SVP on C and H. So were that path's intermediates, and the reactants' complex and the deepest one where the potential binds them by over 34 kJ/mol, in one whole spin. That functional also gave the harmonic vibrations (by finite differences), the dipoles, the Mayer bond orders and the Hirshfeld charges, whose free atoms are spherical, spin-restricted Hartree–Fock ones.", "energies": "Single points on those structures in def2-TZVPD, with no counterpoise correction. ωB97M-V is the main method, and each molecule has the spin that is lowest in it. Open shells are unrestricted, and so is a singlet saddle, pair's complex or molecule with a partly filled d shell, where ωB97X-D3(BJ) finds that lower. Those states were tested for stability only in that functional, from which the others start. The d⁰ molecules of Cr, Ru and Os were tested too, unless a doubt says otherwise, but are taken as open shells only where all four functionals prefer that by 8 kJ/mol or more, since exact exchange favours it. Other singlet molecules are restricted and untested. r²SCAN has no exact exchange, and usually puts barriers too low. Spin–orbit coupling is left out, but for the levels of free O, OH and halogen atoms, which are from separate first-order PBE0 runs in our DFT code.", "thermal_terms": "Ideal gases at 1 bar, of rigid rotors with unscaled harmonic vibrations, each in one conformer. The entropy of modes under about 100 cm⁻¹ is damped by Grimme's formula. All the methods share these terms.", "rates": "Transition-state theory from the free reactants over each saddle, with Eckart's tunnelling. That is in series with their meeting, as hard spheres 5 Å across, and with the products' parting, by detailed balance with such a meeting (or for a single product, with its falling apart at kT/h). They're forward rates, in the limit of high pressure, with any complex in a steady state. An error of 10 kJ/mol changes one eightfold at 300 °C. The shared entropies' error can be tenfold too, and isn't in the spread."}, "known_errors": ["Against measurements on small molecules, ωB97M-V missed three of our five marks. Its reaction enthalpies are off by 7 kJ/mol on average (8%) in 27 cases with no transition metal, which passed, and by 20 (24%) in 14 with one, which missed. Its 16 rates of abstraction are off threefold on average, which passed. Its 12 other rates are off twentyfold, and their changes between like cases by 106%, which missed. The worst are its only two of transition metals: Ti(NMe2)4 with NH3 is ten million times too slow, for no known reason, and Fe(CO)4 with H2, which changes spin, 20,000 times too fast. Its 20 activation energies are off by 7 kJ/mol (42%), which missed. In that order CCSD(T), which lacks that Ti case, is off by 6%, 16%, elevenfold, eightfold and 21%. Four more cases have no calculated rate. Nearly all the rates are of silanes and germanes, and none is of Mo, W, Ru, Rh or Ir, nor of an exchange between centres, a silylation, an addition to an oxo or a transfer of O.", "In 47 random cases with a rate, most of them small, a separate search from other random starts gave one over ten times higher in 1 (2%), by 300,000 times, and over ten times lower in 2.", "DFT refines only the potential's lowest saddle for a stage, unless that fails. "], "molecules": {"Si(CH3)3(N(CH3)2)": {"spin": "singlet", "reacting_bonds": ["Si–C 1.87 Å, order 1.13"], "charges_e": ["Si +0.41"], "dipole_D": 0.31, "symmetry_number": 1}, "SiF2": {"spin": "singlet", "dipole_D": 1.09, "symmetry_number": 2}, "CH3N(CH3)Si(CH3)2SiF2CH3": {"spin": "singlet", "reacting_bonds": ["Si–Si 2.33 Å, order 0.90", "Si–C 1.85 Å, order 1.14"], "charges_e": ["Si +0.32", "Si +0.40"], "dipole_D": 2.87, "symmetry_number": 1}}, "the_parted_bond_in_the_product": "Si–C 3.56 Å, order 0.00", "reaction_enthalpy_at_298_K_kJ_mol": {"ωB97M-V": -117.0, "PW6B95-D3(BJ)": -133.4, "PBE0-D3(BJ)": -149.7, "r²SCAN-D4": -151.8, "range": "34.8 kJ/mol, 25% of their mean size", "signs": "agree"}, "of_which_zero_point_kJ_mol": 7.0, "reaction_entropy_at_298_K_J_mol_K": -165.3, "ωB97M-V_reaction_free_energy_at_1_bar_kJ_mol": {"100 °C": -54.6, "200 °C": -37.1, "300 °C": -19.6, "400 °C": -2.3}, "paths": [{"whole_spin": "singlet", "tries": 176, "path": "The lowest found. A lower one may exist.", "stages": [{"saddle_between": "the reactants' complex and the product, by descents on the potential, whose saddle is like this one", "imaginary_mode_cm-1": "356i", "enthalpy_over_the_free_reactants_at_298_K_kJ_mol": {"ωB97M-V": 119.6, "PW6B95-D3(BJ)": 100.3, "PBE0-D3(BJ)": 91.8, "r²SCAN-D4": 85.2, "range": "34.4 kJ/mol, 35% of their mean size", "signs": "agree"}, "of_which_zero_point_kJ_mol": 8.2, "entropy_at_298_K_J_mol_K": -203.8, "parting": ["Si–C 2.28 Å, order 0.46"], "forming": ["Si–Si 2.41 Å, order 0.80", "Si–C 2.10 Å, order 0.68"], "charge_on_the_first_reactants_atoms_e": 0.16, "structure_Å": "C 0.00 0.00 0.00; H 0.06 0.09 -1.09; H -0.91 -0.59 0.24; H 0.87 -0.59 0.33; N -0.01 1.30 0.64; C -0.11 1.18 2.08; H 0.75 0.63 2.49; H -0.13 2.17 2.56; H -1.03 0.64 2.39; Si -0.57 2.72 -0.20; C -2.70 1.97 0.12; H -2.57 1.90 1.20; H -3.78 2.14 -0.05; H -2.48 1.01 -0.36; C -0.05 4.15 0.89; H 0.84 3.90 1.48; H 0.16 5.01 0.24; H -0.86 4.45 1.58; C 0.10 2.54 -1.93; H -0.64 2.07 -2.60; H 0.30 3.55 -2.33; H 1.02 1.95 -1.95; F -3.65 4.54 0.06; Si -2.60 3.79 -0.92; F -3.52 3.29 -2.15"}], "lowest_complexes_found": [{"what": "the reactants' complex", "enthalpy_over_the_free_reactants_at_298_K_kJ_mol": {"ωB97M-V": -79.1, "PW6B95-D3(BJ)": -83.6, "PBE0-D3(BJ)": -85.6, "r²SCAN-D4": -88.7, "range": "9.6 kJ/mol, 11% of their mean size", "signs": "agree"}, "entropy_at_298_K_J_mol_K": -190.1, "parting": ["Si–C 1.86 Å, order 1.20"], "forming": ["Si–Si 3.15 Å, order 0.06", "Si–C 3.46 Å, order 0.00"], "other_bonds_between_the_two": ["N–Si 2.08 Å, order 0.51"], "charge_on_the_first_reactants_atoms_e": 0.31}]}], "rates": {"°C": [100, 200, 300, 400], "log10_rate_constant_cm3_per_molecule_and_s": {"ωB97M-V": [-33.8, -30.0, -27.6, -25.8], "PW6B95-D3(BJ)": [-31.1, -27.9, -25.8, -24.3], "PBE0-D3(BJ)": [-29.9, -27.0, -25.0, -23.7], "r²SCAN-D4": [-29.0, -26.3, -24.4, -23.2], "range": [4.8, 3.7, 3.2, 2.6]}, "ωB97M-V_log10_chance_per_collision": [-24.3, -20.6, -18.2, -16.5], "ωB97M-V_limited_at_300_°C_by": "a saddle", "ωB97M-V_tunnelling_factor_at_the_highest_saddle": [1.1, 1.1, 1.0, 1.0]}, "doubts": ["A single product has to lose its energy in collisions, so at a reactor's low pressure the rate can be far lower, or the product may fall apart in another way."], "run_times": ["search over shapes, conformers and spins, with the learned potential OrbMol-v2, 2 runs (3 to 22 atoms): 10 to 74 s each on 4 vCPUs (AMD EPYC).", "ωB97X-D3(BJ) relaxations and vibrations, and single points in four functionals, in PySCF (22 atoms): 660 s on 8 vCPUs (AMD EPYC).", "ωB97X-D3(BJ) relaxations and vibrations, and single points in four functionals, in PySCF (3 atoms): 40 s on 4 vCPUs (AMD EPYC).", "search over shapes, conformers and spins, with the learned potential OrbMol-v2 (25 atoms): 80 s on 16 vCPUs (AMD EPYC).", "ωB97X-D3(BJ) relaxations and vibrations, and single points in four functionals, in PySCF (25 atoms): 1,197 s on 16 vCPUs (AMD EPYC).", "search for a reaction's path, with the learned potential OrbMol-v2, 2 runs (25 atoms): 672 to 1,102 s each on 16 vCPUs (AMD EPYC, Intel Xeon).", "ωB97X-D3(BJ) saddle search and vibrations, and single points in four functionals, in PySCF (25 atoms): 1,144 s on 16 vCPUs (AMD EPYC).", "ωB97X-D3(BJ) relaxation of a complex, its vibrations, and single points in four functionals, in PySCF (25 atoms): 1,138 s on 16 vCPUs (AMD EPYC)."]}